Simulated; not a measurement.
{"material": "F-43m SiGe(110) on P-4m2 InGaP₂(100) [zincblende (110)]", "family": "junctions of semiconductors and insulators", "design": {"substrate": "InGaP2", "film": "SiGe", "fit": 1}, "method": "One abrupt interface between two stoichiometric slabs in vacuum, at 0 K, with the film strained to the substrate. Indices are on the axes of each space group's standard setting. Each crystal was relaxed beforehand in r²SCAN+rVV10 in VASP. The learned potential PET-MAD ranked its faces and endings, and with D3 chose the arrangement, and but for magnetic metals and some other magnets set the film's thinning and inner displacements and each slab's far face, which DFT holds as they are. r²SCAN+rVV10 in our DFT code (PAW, 480 eV, dipole correction) relaxed up to 6 Å on each side of the interface, and the same atoms of each slab alone, for up to three pairs of endings. The values are those of the pair with the highest work of separation less the cost of its two cuts, which is the potential's less what the bare slabs gain in DFT. Band edges are those of the unstrained bulk crystals in HSE06, plus any spin–orbit shift from r²SCAN in VASP, lined up by the atoms' potentials in each slab's middle, and followed to the interface along any field there.", "check_against_measurements": {"summary": "The valence offsets were compared with published measurements on 103 pairs, whatever face was measured, and the conduction offsets on 40, many of them derived from measured gaps. They were 0.91 and 0.93 eV off (root mean square). Half of the valence offsets were within 0.38 eV, but 19 missed by over 1 eV, and the worst by 3.9 eV. Sorted afterwards, those with a face that is said to be made neutral by a partly filled plane, or with a warning of a field, did no better than predicting no change, and those with a gap of over 6 eV were about 1.2 eV off. The work and the dipole are unchecked. About a fifth of the library was added after this comparison: most of its magnets, ordered alloys and semimetals, every crystal of over 24 atoms, and those with Pr, Nd or a noble gas.", "properties": {"valence offset": {"bar": "missed, with a mean error in a change of 0.92 eV, against a bar of 0.35 and 1.76 for predicting no change", "least_change_taken_as_resolved": "0.95 eV"}, "conduction offset": {"bar": "missed, with a mean error in a change of 0.70 eV, against a bar of 0.35 and 1.42 for predicting no change", "least_change_taken_as_resolved": "0.95 eV"}}}, "known_limit": "Our DFT code often warns that a k-mesh, which is shifted off Γ, lacks the crystal's symmetry. For 107 bulk crystals with that warning, the HSE06 gaps were within 0.1 eV of VASP's. Its effect on the slabs is untested.", "warnings": ["Under this face, InGaP₂'s ordered cell has planes with unlike shares of In and Ga, where a random alloy's are alike. So its bare levels and the values belong to this ordering and ending, and needn't be the alloy's.", "InGaP₂ is a small ordered cell, which stands for a crystal whose mixed atoms are usually disordered. Its gap and band edges may differ from a random one's by a few tenths of an eV.", "Nothing tests how far the two crystals would react in time, or whether this interface could be grown. Other faces, endings or oxygen contents can give very different values."], "substrate": {"formula": "InGaP2", "space_group": "P-4m2", "lattice_lengths_A": [3.985, 3.985, 5.709], "face": "(100)", "cells_in_the_ending": 1, "outer_planes_before_relaxing": "GaP, InP at 2.0 Å", "on_the_relaxed_bare_face": "each element's outermost atom lies at a depth of 0.0 Å for P, 0.7 Å for Ga and 2.1 Å for In", "hse06_gap_eV": 1.78, "r2scan_rvv10_gap_without_spin_orbit_coupling_eV": 1.39, "spin_orbit_coupling_included": true, "bare_ionisation_energy_eV": 5.76, "bare_electron_affinity_eV": 3.98}, "film": {"formula": "SiGe", "space_group": "F-43m", "lattice_lengths_A": [5.53, 5.53, 5.53], "face": "(110)", "cells_in_the_ending": 1, "outer_planes_before_relaxing": "SiGe, SiGe at 2.0 Å", "on_the_relaxed_bare_face": "each element's outermost atom lies at a depth of 0.0 Å for Ge and 0.7 Å for Si", "note": "The lattice lengths are the unstrained crystal's, and the bare levels the strained film's.", "hse06_gap_eV": 1.01, "r2scan_rvv10_gap_without_spin_orbit_coupling_eV": 0.72, "spin_orbit_coupling_included": true, "bare_ionisation_energy_eV": 5.23, "bare_electron_affinity_eV": 4.22}, "fit": "1 cell of SiGe(110) on 1 of InGaP₂(100), with [1-10] along [010], in 22.7 Å² and 50 atoms; the film is strained by +3.2% and +1.9% in the plane and −1.4% along its normal", "values": {"valence_offset_eV": 0.59, "conduction_offset_eV": -0.18, "work_of_separation_J_per_m2": 2.42, "shortest_distance_across_A": 2.28, "interface_dipole_eV": 0.05, "alignment": "straddling (type I), with the lower conduction edge in SiGe and the higher valence edge in SiGe"}, "standard_errors": {}, "definitions": {"valence_offset_eV": "The film's valence edge less the substrate's.", "conduction_offset_eV": "The film's conduction edge less the substrate's.", "work_of_separation_J_per_m2": "The energy to part the interface into two relaxed slabs, with the film still strained.", "shortest_distance_across_A": "The shortest distance between an atom of the substrate and one of the film.", "interface_dipole_eV": "How far joining raises the film's levels against the substrate's, from where a common vacuum level puts them."}, "search": ["the learned potential PET-MAD, with D3's dispersion, relaxed 32 placings of 2 pairs of endings, and has a work of separation of 2.43 J/m² for this one", "InGaP₂ ends, before relaxing and in one cell of its face, in GaP, InP at 2.0 Å", "SiGe ends, before relaxing and in one cell of its face, in SiGe, SiGe at 2.0 Å", "InGaP₂'s indices are on its ordered cell's axes, and its (100) is the (110) face of its parent zincblende", "the far face of SiGe, away from the interface, is capped with hydrogen, which the count of atoms includes"], "other_endings": ["in the same DFT with InGaP₂ ending in InP, GaP at 2.0 Å, which ranks 0.10 J/m² behind: valence offset +0.58 eV, conduction offset −0.20 eV, dipole +0.38 eV and work of separation 2.32 J/m², with a bare ionisation energy of 5.42 eV for InGaP₂ and Si–P nearest across (its joined cell's furthest atom, of In, moved 0.10 Å)"], "bonding": "shortest distance across 2.28 Å (Si–P, the film's atom first); contacts within 1.17 times their covalent radii and 0.7 Å of both atoms' shortest: Si–P 4.4 per nm² at 2.28 Å, Ge–Ga 4.4 per nm² at 2.46 Å", "structure": {"cell_A": [[3.985, 0.0, 0.0], [0.0, 5.709, 0.0], [0.0, 0.0, 60.48]], "symbols": "In P Ga P In P Ga P In P Ga P In P Ga P In P Ga P In P Ga P Ge Si Ge Si Ge Si Ge Si Ge Si Ge Si Ge Si Ge Si Ge Si Ge Si Ge Si Ge Si H H", "substrate_atoms": 24, "positions_from_the_learned_potential_A": [[3.98, 5.31, 7.61], [1.99, 3.95, 7.04], [1.99, 2.84, 9.15], [0.0, 1.53, 9.18], [0.0, 5.7, 11.21], [1.99, 4.13, 11.18], [1.99, 2.85, 13.18], [0.0, 1.55, 13.18], [0.0, 0.0, 15.18], [1.99, 4.16, 15.18], [1.99, 2.85, 17.17], [0.0, 1.55, 17.17], [0.0, 0.0, 19.16], [1.99, 4.16, 19.16], [1.99, 2.85, 21.15], [0.0, 1.55, 21.15], [0.0, 0.0, 23.15], [1.99, 4.16, 23.15], [1.99, 2.85, 25.11], [0.0, 1.54, 25.16], [0.0, 5.7, 27.16], [1.99, 4.14, 27.09], [1.99, 2.95, 29.12], [0.0, 1.57, 29.18], [0.0, 1.78, 52.14], [1.99, 3.12, 52.16], [1.99, 4.6, 50.28], [0.0, 0.29, 50.28], [3.98, 1.74, 48.35], [1.99, 3.15, 48.36], [1.98, 4.59, 46.43], [3.98, 0.29, 46.43], [3.98, 1.74, 44.5], [1.98, 3.15, 44.5], [1.98, 4.59, 42.57], [3.98, 0.29, 42.57], [3.98, 1.74, 40.64], [1.98, 3.15, 40.64], [1.98, 4.59, 38.71], [3.98, 0.29, 38.71], [3.98, 1.74, 36.79], [1.98, 3.15, 36.79], [1.99, 4.6, 34.86], [3.98, 0.3, 34.85], [3.98, 1.75, 32.92], [1.99, 3.16, 32.92], [1.99, 4.57, 30.98], [3.98, 0.25, 31.03], [0.0, 0.95, 53.44], [1.99, 3.94, 53.41]], "relaxed_positions_A": [[3.98, 5.31, 7.61], [1.99, 3.95, 7.04], [1.99, 2.84, 9.15], [0.0, 1.53, 9.18], [0.0, 5.7, 11.21], [1.99, 4.13, 11.18], [1.99, 2.85, 13.18], [0.0, 1.55, 13.18], [0.0, 0.0, 15.18], [1.99, 4.16, 15.18], [1.99, 2.85, 17.17], [0.0, 1.55, 17.17], [0.0, 0.0, 19.16], [1.99, 4.16, 19.16], [1.99, 2.85, 21.15], [0.0, 1.55, 21.15], [0.0, 0.0, 23.15], [1.99, 4.16, 23.15], [1.99, 2.85, 25.12], [-0.0, 1.54, 25.16], [-0.0, 5.71, 27.17], [1.99, 4.16, 27.09], [1.99, 2.96, 29.13], [-0.0, 1.58, 29.19], [0.01, 1.78, 52.18], [2.0, 3.12, 52.19], [2.0, 4.6, 50.31], [0.01, 0.29, 50.31], [3.99, 1.74, 48.39], [1.99, 3.15, 48.39], [1.99, 4.6, 46.46], [3.98, 0.29, 46.46], [3.98, 1.74, 44.53], [1.99, 3.15, 44.53], [1.99, 4.6, 42.61], [3.98, 0.29, 42.61], [3.98, 1.74, 40.68], [1.99, 3.15, 40.68], [1.99, 4.6, 38.75], [3.98, 0.29, 38.75], [3.98, 1.74, 36.82], [1.99, 3.15, 36.82], [1.99, 4.59, 34.89], [3.98, 0.3, 34.88], [3.98, 1.75, 32.95], [1.99, 3.16, 32.95], [1.99, 4.57, 30.99], [3.98, 0.26, 31.04], [0.01, 0.95, 53.47], [2.0, 3.94, 53.45]], "largest_force_eV_per_A": 0.02}, "run_times": ["structure search with the learned potential PET-MAD and D3 (50 atoms): 153 s on 16 vCPUs (AMD EPYC).", "r²SCAN+rVV10 potentials and edges of a bulk crystal in our DFT code, 2 runs (2 to 4 atoms): 3 to 5 s each on 16 vCPUs (AMD EPYC).", "HSE06 band edges of a bulk crystal in our DFT code, 2 runs (2 to 4 atoms): 4 to 8 s each on 16 vCPUs (AMD EPYC).", "r²SCAN+rVV10 relaxation of a slab in our DFT code, 5 runs (24 to 50 atoms): 18 to 67 s each on 16 vCPUs (AMD EPYC, Intel Xeon).", "r²SCAN+rVV10 single point of a slab in our DFT code, 5 runs (24 to 50 atoms): 14 to 36 s each on 16 vCPUs (AMD EPYC, Intel Xeon)."]}